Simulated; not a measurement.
{"series": "Selective deposition: each precursor on a layer of aniline on amorphous HfO₂ with 6.7 F per nm²", "what_changes": "the precursor", "about": "These values are gathered from the members' own records, and the series may have further members that aren't given here. A pair of members is compared in the methods that have both. The methods disagree on it if two put it in opposite orders, each by more than any stated margin, and it's otherwise too close to tell if one is within that margin. Signs are counted likewise. A percentage is null where the mean size is within the margin. Agreement between methods doesn't show that they're right.", "quantities": [{"quantity": "the whole precursor's adsorption energy on the full layer, in eV", "methods_and_checks": ["Plane-wave PAW DFT on slabs in the DFT code. Learned potentials proposed the structures, r²SCAN+rVV10 converged them, and any other method is a single point on those. Energies have no zero-point terms. Each member has the fastest of its searched reactions, by transition-state theory at 250 °C and 10 Pa, so the sort can change along the series. A product can fall back until its by-product leaves, or until a further step uses it up, which is assumed to take a second. An H atom that splits off an arriving molecule on a metal is assumed not to return. The layer is one packing in a small periodic cell, on an ideal slab, and a missing molecule repeats in every cell. A real layer has a range of gaps, and boundaries and dirt, and can spread aside to make room. A co-reactant can also change it, as by hydrolysing a silane's remaining ligands. So these numbers don't say whether a real film grows. No barrier in a layer has been checked against a measurement. Forty cases on layers were searched again, from another seed and with twice the effort. In r²SCAN+rVV10, 76 bound states moved by 0.06 eV on average (5% of the binding), and three were lower by 0.2 to 0.9 eV. 126 reactions' tops moved by 0.15 eV (13% of their mean distance from the gas's level): 12 were lower by 0.2 to 1.3 eV, and 14 higher by 0.2 to 1.0. So the fastest rate at 250 °C moved over a hundredfold on 17 of 75 faces. Both searches share their potentials and their rules for sites, and can miss the same path. These are calculated steps on ideal slabs, and no forecast of whether or where a film grows, even where the methods agree. A rule that we built on such steps called 22 of 50 published cases of selective deposition rightly (44%), where always saying “no selectivity” gets 25."], "members": [{"member": "Hf(NMe₂)₄ [tetrakis(dimethylamido)hafnium]", "r²SCAN+rVV10": -0.76, "rev-vdW-DF2": -0.67, "optB88-vdW": -1.02, "HSE06-D3(BJ)": -0.84, "ωB97M-V": -0.86}, {"member": "HfCl₄ [hafnium tetrachloride]", "r²SCAN+rVV10": -0.55, "rev-vdW-DF2": -0.45, "optB88-vdW": -0.69, "HSE06-D3(BJ)": -0.68, "ωB97M-V": -0.63}, {"member": "Ru(EtCp)₂ [bis(ethylcyclopentadienyl)ruthenium]", "r²SCAN+rVV10": -0.85, "rev-vdW-DF2": -0.75, "optB88-vdW": -1.08, "HSE06-D3(BJ)": -0.89}, {"member": "Ru(tmm)(CO)₃ [tricarbonyl(trimethylenemethane)ruthenium]", "r²SCAN+rVV10": -0.61, "rev-vdW-DF2": -0.52, "optB88-vdW": -0.77, "HSE06-D3(BJ)": -0.62, "ωB97M-V": -0.69}], "agreement": {"margin": 0.1, "all methods": {"on_each_member's_sign": {"agree": 4, "disagree": 0}, "on_each_pair's_order": {"agree": 4, "disagree": 0, "too_close_to_tell": 2}}, "rev-vdW-DF2 against r²SCAN+rVV10": {"on_each_member's_sign": {"agree": 4, "disagree": 0}, "on_each_pair's_order": {"agree": 4, "disagree": 0, "too_close_to_tell": 2}, "mean_difference": 0.095, "mean_absolute_difference_as_percent_of_the_mean_size": 13.7, "mean_absolute_difference_in_changes_between_members_as_percent_of_their_mean_size": 3.8}, "optB88-vdW against r²SCAN+rVV10": {"on_each_member's_sign": {"agree": 4, "disagree": 0}, "on_each_pair's_order": {"agree": 4, "disagree": 0, "too_close_to_tell": 2}, "mean_difference": -0.198, "mean_absolute_difference_as_percent_of_the_mean_size": 28.5, "mean_absolute_difference_in_changes_between_members_as_percent_of_their_mean_size": 41.0}, "HSE06-D3(BJ) against r²SCAN+rVV10": {"on_each_member's_sign": {"agree": 4, "disagree": 0}, "on_each_pair's_order": {"agree": 4, "disagree": 0, "too_close_to_tell": 2}, "mean_difference": -0.065, "mean_absolute_difference_as_percent_of_the_mean_size": 9.4, "mean_absolute_difference_in_changes_between_members_as_percent_of_their_mean_size": 38.1}, "ωB97M-V against r²SCAN+rVV10": {"on_each_member's_sign": {"agree": 3, "disagree": 0}, "on_each_pair's_order": {"agree": 2, "disagree": 0, "too_close_to_tell": 1}, "mean_difference": -0.0867, "mean_absolute_difference_as_percent_of_the_mean_size": 13.5, "mean_absolute_difference_in_changes_between_members_as_percent_of_their_mean_size": 9.5}}}, {"quantity": "the energy of the fastest reaction's top on the full layer, from the reactants, in eV", "methods_and_checks": ["Plane-wave PAW DFT on slabs in the DFT code. Learned potentials proposed the structures, r²SCAN+rVV10 converged them, and any other method is a single point on those. Energies have no zero-point terms. Each member has the fastest of its searched reactions, by transition-state theory at 250 °C and 10 Pa, so the sort can change along the series. A product can fall back until its by-product leaves, or until a further step uses it up, which is assumed to take a second. An H atom that splits off an arriving molecule on a metal is assumed not to return. The layer is one packing in a small periodic cell, on an ideal slab, and a missing molecule repeats in every cell. A real layer has a range of gaps, and boundaries and dirt, and can spread aside to make room. A co-reactant can also change it, as by hydrolysing a silane's remaining ligands. So these numbers don't say whether a real film grows. No barrier in a layer has been checked against a measurement. Forty cases on layers were searched again, from another seed and with twice the effort. In r²SCAN+rVV10, 76 bound states moved by 0.06 eV on average (5% of the binding), and three were lower by 0.2 to 0.9 eV. 126 reactions' tops moved by 0.15 eV (13% of their mean distance from the gas's level): 12 were lower by 0.2 to 1.3 eV, and 14 higher by 0.2 to 1.0. So the fastest rate at 250 °C moved over a hundredfold on 17 of 75 faces. Both searches share their potentials and their rules for sites, and can miss the same path. These are calculated steps on ideal slabs, and no forecast of whether or where a film grows, even where the methods agree. A rule that we built on such steps called 22 of 50 published cases of selective deposition rightly (44%), where always saying “no selectivity” gets 25."], "members": [{"member": "Hf(NMe₂)₄ [tetrakis(dimethylamido)hafnium]", "note": "[C₆H₇N]* + Hf(NMe₂)₄ → [C₆H₇N]·Hf(NMe₂)₄, where the inhibitor's group is in square brackets. Its top is a constrained structure, and no saddle.", "r²SCAN+rVV10": 0.18, "rev-vdW-DF2": 0.22, "optB88-vdW": -0.15, "HSE06-D3(BJ)": 0.11, "ωB97M-V": 0.03}, {"member": "HfCl₄ [hafnium tetrachloride]", "note": "F* + HfCl₄ → Cl* + HfFCl₃. Its top is a constrained structure, and no saddle.", "r²SCAN+rVV10": -0.09, "rev-vdW-DF2": 0.09, "optB88-vdW": -0.16, "HSE06-D3(BJ)": -0.22, "ωB97M-V": -0.2}, {"member": "Ru(EtCp)₂ [bis(ethylcyclopentadienyl)ruthenium]", "note": "[C₆H₆N]H* + Ru(EtCp)₂ → [C₆H₆N]Ru(EtCp)* + EtCpH, where the inhibitor's group is in square brackets. Somewhere on its path other bonds changed too, or an inhibitor was pushed up.", "r²SCAN+rVV10": 3.62, "rev-vdW-DF2": 3.57, "optB88-vdW": 3.13, "HSE06-D3(BJ)": 3.9}, {"member": "Ru(tmm)(CO)₃ [tricarbonyl(trimethylenemethane)ruthenium]", "note": "Ru(tmm)(CO)₃ → Ru(tmm)(CO)₂* + CO. Its top is a constrained structure, and no saddle.", "r²SCAN+rVV10": 1.91, "rev-vdW-DF2": 2.13, "optB88-vdW": 1.72, "HSE06-D3(BJ)": 1.97, "ωB97M-V": 1.63}], "agreement": {"margin": 0.1, "all methods": {"on_each_member's_sign": {"agree": 2, "disagree": 1, "too_close_to_tell": 1}, "on_each_pair's_order": {"agree": 5, "disagree": 0, "too_close_to_tell": 1}}, "rev-vdW-DF2 against r²SCAN+rVV10": {"on_each_member's_sign": {"agree": 3, "disagree": 0, "too_close_to_tell": 1}, "on_each_pair's_order": {"agree": 6, "disagree": 0}, "mean_difference": 0.0975, "mean_absolute_difference_as_percent_of_the_mean_size": 8.4, "mean_absolute_difference_in_changes_between_members_as_percent_of_their_mean_size": 7.4}, "optB88-vdW against r²SCAN+rVV10": {"on_each_member's_sign": {"agree": 2, "disagree": 1, "too_close_to_tell": 1}, "on_each_pair's_order": {"agree": 5, "disagree": 0, "too_close_to_tell": 1}, "mean_difference": -0.27, "mean_absolute_difference_as_percent_of_the_mean_size": 18.6, "mean_absolute_difference_in_changes_between_members_as_percent_of_their_mean_size": 10.9}, "HSE06-D3(BJ) against r²SCAN+rVV10": {"on_each_member's_sign": {"agree": 3, "disagree": 0, "too_close_to_tell": 1}, "on_each_pair's_order": {"agree": 6, "disagree": 0}, "mean_difference": 0.035, "mean_absolute_difference_as_percent_of_the_mean_size": 9.3, "mean_absolute_difference_in_changes_between_members_as_percent_of_their_mean_size": 10.6}, "ωB97M-V against r²SCAN+rVV10": {"on_each_member's_sign": {"agree": 1, "disagree": 0, "too_close_to_tell": 2}, "on_each_pair's_order": {"agree": 3, "disagree": 0}, "mean_difference": -0.18, "mean_absolute_difference_as_percent_of_the_mean_size": 24.8, "mean_absolute_difference_in_changes_between_members_as_percent_of_their_mean_size": 8.5}}}, {"quantity": "the whole precursor's adsorption energy on the layer with one molecule missing, in eV", "methods_and_checks": ["Plane-wave PAW DFT on slabs in the DFT code. Learned potentials proposed the structures, r²SCAN+rVV10 converged them, and any other method is a single point on those. Energies have no zero-point terms. Each member has the fastest of its searched reactions, by transition-state theory at 250 °C and 10 Pa, so the sort can change along the series. A product can fall back until its by-product leaves, or until a further step uses it up, which is assumed to take a second. An H atom that splits off an arriving molecule on a metal is assumed not to return. The layer is one packing in a small periodic cell, on an ideal slab, and a missing molecule repeats in every cell. A real layer has a range of gaps, and boundaries and dirt, and can spread aside to make room. A co-reactant can also change it, as by hydrolysing a silane's remaining ligands. So these numbers don't say whether a real film grows. No barrier in a layer has been checked against a measurement. Forty cases on layers were searched again, from another seed and with twice the effort. In r²SCAN+rVV10, 76 bound states moved by 0.06 eV on average (5% of the binding), and three were lower by 0.2 to 0.9 eV. 126 reactions' tops moved by 0.15 eV (13% of their mean distance from the gas's level): 12 were lower by 0.2 to 1.3 eV, and 14 higher by 0.2 to 1.0. So the fastest rate at 250 °C moved over a hundredfold on 17 of 75 faces. Both searches share their potentials and their rules for sites, and can miss the same path. These are calculated steps on ideal slabs, and no forecast of whether or where a film grows, even where the methods agree. A rule that we built on such steps called 22 of 50 published cases of selective deposition rightly (44%), where always saying “no selectivity” gets 25."], "members": [{"member": "Hf(NMe₂)₄ [tetrakis(dimethylamido)hafnium]", "r²SCAN+rVV10": -0.96, "rev-vdW-DF2": -0.84, "optB88-vdW": -1.24, "HSE06-D3(BJ)": -1.08, "ωB97M-V": -1.06}, {"member": "HfCl₄ [hafnium tetrachloride]", "note": "It binds more strongly beyond a barrier to its entry.", "r²SCAN+rVV10": -1.38, "rev-vdW-DF2": -1.02, "optB88-vdW": -1.26, "HSE06-D3(BJ)": -1.66, "ωB97M-V": -1.54}, {"member": "Ru(EtCp)₂ [bis(ethylcyclopentadienyl)ruthenium]", "r²SCAN+rVV10": -1.1, "rev-vdW-DF2": -0.97, "optB88-vdW": -1.37, "HSE06-D3(BJ)": -1.23, "ωB97M-V": -1.23}, {"member": "Ru(tmm)(CO)₃ [tricarbonyl(trimethylenemethane)ruthenium]", "r²SCAN+rVV10": -0.74, "rev-vdW-DF2": -0.64, "optB88-vdW": -0.96, "HSE06-D3(BJ)": -0.79, "ωB97M-V": -0.75}], "agreement": {"margin": 0.1, "all methods": {"on_each_member's_sign": {"agree": 4, "disagree": 0}, "on_each_pair's_order": {"agree": 4, "disagree": 1, "too_close_to_tell": 1}}, "rev-vdW-DF2 against r²SCAN+rVV10": {"on_each_member's_sign": {"agree": 4, "disagree": 0}, "on_each_pair's_order": {"agree": 5, "disagree": 0, "too_close_to_tell": 1}, "mean_difference": 0.177, "mean_absolute_difference_as_percent_of_the_mean_size": 17.0, "mean_absolute_difference_in_changes_between_members_as_percent_of_their_mean_size": 38.3}, "optB88-vdW against r²SCAN+rVV10": {"on_each_member's_sign": {"agree": 4, "disagree": 0}, "on_each_pair's_order": {"agree": 4, "disagree": 1, "too_close_to_tell": 1}, "mean_difference": -0.163, "mean_absolute_difference_as_percent_of_the_mean_size": 21.3, "mean_absolute_difference_in_changes_between_members_as_percent_of_their_mean_size": 60.7}, "HSE06-D3(BJ) against r²SCAN+rVV10": {"on_each_member's_sign": {"agree": 4, "disagree": 0}, "on_each_pair's_order": {"agree": 6, "disagree": 0}, "mean_difference": -0.145, "mean_absolute_difference_as_percent_of_the_mean_size": 13.9, "mean_absolute_difference_in_changes_between_members_as_percent_of_their_mean_size": 34.0}, "ωB97M-V against r²SCAN+rVV10": {"on_each_member's_sign": {"agree": 4, "disagree": 0}, "on_each_pair's_order": {"agree": 6, "disagree": 0}, "mean_difference": -0.1, "mean_absolute_difference_as_percent_of_the_mean_size": 9.6, "mean_absolute_difference_in_changes_between_members_as_percent_of_their_mean_size": 23.3}}}, {"quantity": "the energy of the fastest reaction's top on the layer with one molecule missing, from the reactants, in eV", "methods_and_checks": ["Plane-wave PAW DFT on slabs in the DFT code. Learned potentials proposed the structures, r²SCAN+rVV10 converged them, and any other method is a single point on those. Energies have no zero-point terms. Each member has the fastest of its searched reactions, by transition-state theory at 250 °C and 10 Pa, so the sort can change along the series. A product can fall back until its by-product leaves, or until a further step uses it up, which is assumed to take a second. An H atom that splits off an arriving molecule on a metal is assumed not to return. The layer is one packing in a small periodic cell, on an ideal slab, and a missing molecule repeats in every cell. A real layer has a range of gaps, and boundaries and dirt, and can spread aside to make room. A co-reactant can also change it, as by hydrolysing a silane's remaining ligands. So these numbers don't say whether a real film grows. No barrier in a layer has been checked against a measurement. Forty cases on layers were searched again, from another seed and with twice the effort. In r²SCAN+rVV10, 76 bound states moved by 0.06 eV on average (5% of the binding), and three were lower by 0.2 to 0.9 eV. 126 reactions' tops moved by 0.15 eV (13% of their mean distance from the gas's level): 12 were lower by 0.2 to 1.3 eV, and 14 higher by 0.2 to 1.0. So the fastest rate at 250 °C moved over a hundredfold on 17 of 75 faces. Both searches share their potentials and their rules for sites, and can miss the same path. These are calculated steps on ideal slabs, and no forecast of whether or where a film grows, even where the methods agree. A rule that we built on such steps called 22 of 50 published cases of selective deposition rightly (44%), where always saying “no selectivity” gets 25."], "members": [{"member": "Hf(NMe₂)₄ [tetrakis(dimethylamido)hafnium]", "note": "[C₆H₆N]H* + Hf(NMe₂)₄ → [C₆H₆N]Hf(NMe₂)₃* + HNMe₂, where the inhibitor's group is in square brackets.", "r²SCAN+rVV10": -0.54, "rev-vdW-DF2": -0.25, "optB88-vdW": -0.68, "HSE06-D3(BJ)": -0.53, "ωB97M-V": -0.59}, {"member": "HfCl₄ [hafnium tetrachloride]", "note": "F* + HfCl₄ → Cl* + HfFCl₃. Somewhere on its path other bonds changed too, or an inhibitor was pushed up.", "r²SCAN+rVV10": -1.36, "rev-vdW-DF2": -0.99, "optB88-vdW": -1.23, "HSE06-D3(BJ)": -1.63, "ωB97M-V": -1.51}, {"member": "Ru(EtCp)₂ [bis(ethylcyclopentadienyl)ruthenium]", "note": "[C₆H₆N]H* + Ru(EtCp)₂ → [C₆H₆N]Ru(EtCp)* + EtCpH, where the inhibitor's group is in square brackets. Somewhere on its path other bonds changed too, or an inhibitor was pushed up.", "r²SCAN+rVV10": 2.07, "rev-vdW-DF2": 2.07, "optB88-vdW": 1.67, "HSE06-D3(BJ)": 2.22, "ωB97M-V": 2.42}, {"member": "Ru(tmm)(CO)₃ [tricarbonyl(trimethylenemethane)ruthenium]", "note": "Ru(tmm)(CO)₃ → Ru(tmm)(CO)₂* + CO.", "r²SCAN+rVV10": 1.22, "rev-vdW-DF2": 1.32, "optB88-vdW": 0.97, "HSE06-D3(BJ)": 1.16, "ωB97M-V": 1.01}], "agreement": {"margin": 0.1, "all methods": {"on_each_member's_sign": {"agree": 4, "disagree": 0}, "on_each_pair's_order": {"agree": 6, "disagree": 0}}, "rev-vdW-DF2 against r²SCAN+rVV10": {"on_each_member's_sign": {"agree": 4, "disagree": 0}, "on_each_pair's_order": {"agree": 6, "disagree": 0}, "mean_difference": 0.19, "mean_absolute_difference_as_percent_of_the_mean_size": 14.6, "mean_absolute_difference_in_changes_between_members_as_percent_of_their_mean_size": 10.8}, "optB88-vdW against r²SCAN+rVV10": {"on_each_member's_sign": {"agree": 4, "disagree": 0}, "on_each_pair's_order": {"agree": 6, "disagree": 0}, "mean_difference": -0.165, "mean_absolute_difference_as_percent_of_the_mean_size": 17.7, "mean_absolute_difference_in_changes_between_members_as_percent_of_their_mean_size": 14.1}, "HSE06-D3(BJ) against r²SCAN+rVV10": {"on_each_member's_sign": {"agree": 4, "disagree": 0}, "on_each_pair's_order": {"agree": 6, "disagree": 0}, "mean_difference": -0.0425, "mean_absolute_difference_as_percent_of_the_mean_size": 9.4, "mean_absolute_difference_in_changes_between_members_as_percent_of_their_mean_size": 11.0}, "ωB97M-V against r²SCAN+rVV10": {"on_each_member's_sign": {"agree": 4, "disagree": 0}, "on_each_pair's_order": {"agree": 6, "disagree": 0}, "mean_difference": -0.015, "mean_absolute_difference_as_percent_of_the_mean_size": 14.6, "mean_absolute_difference_in_changes_between_members_as_percent_of_their_mean_size": 14.8}}}]}